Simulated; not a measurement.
{"series": "Thermal ALD on β-Mo₂N(001) with (CH3)2NNH2", "what_changes": "the metal's precursor", "about": "These values are gathered from the members' own records, and the series may have further members that aren't given here. A pair of members is compared in the methods that have both. The methods disagree on it if two put it in opposite orders, each by more than any stated margin, and it's otherwise too close to tell if one is within that margin. Signs are counted likewise. A percentage is null where the mean size is within the margin. Agreement between methods doesn't show that they're right.", "quantities": [{"quantity": "the lowest temperature at which the precursor by itself goes on depositing its metal, or a carbide, nitride, oxide or phosphide of it, in K", "methods_and_checks": ["Our own mean-field simulations of thermal ALD on one face of the film, every 25 °C from 50 to 650 °C, with rate constants from plane-wave DFT: rev-vdW-DF2's structures and vibrations, and each functional's single points. Doses are 10 Pa of the precursor for 2 s and 100 Pa of each co-reactant for 10 s. optB88-vdW is close kin to rev-vdW-DF2, and RPBE has no dispersion, which can give a molecule a false barrier to landing. The model has only the film's own surface and buries free carbon only where a quantity says so, so it can miss the decomposition that ends a real window. It assumes that by-products never return, so that an uphill cycle can run, that a dose of Si or B limits itself, and that just one layer of a compound film can react in a cycle, and mixes freely. It also assumes that H and a co-reactant's own species don't crowd the precursor's, though in DFT's layers they do. Many windows rest on that, so a note gives rev-vdW-DF2's value with shared crowding where it differs. Each cycle has its own list of steps, whose choice can change a carbon-bearing precursor's growth hundreds of times, and decide whether there is any. A full layer can jam, since a step's products need their whole size in it, which can give a false lack of growth. Growth can be very sensitive to those sizes: making one residue 7% smaller cut one cycle's a hundredfold, and giving fragments that differ only in H their own sizes, in place of one, moved some onsets by over 200 K, in several functionals alike. Growth counts as the film's where it's near its composition, the precursor doesn't go on depositing with its residues, and no one foreign solid stays favoured, with over one atom a nm² of its foreign elements on the face, through all the doses (in unlimited growth, the precursor's) of the last cycle, or of most of the last ones where they swing. One usually is after some dose, so a real film may be impure. Growth doesn't count as self-limited where a longer dose of the precursor, or of a co-reactant with Al or Zn, was found to raise the deposit steeply, to several layers. All four functionals put every checked deposition from a halide, a carbonyl or RuO4 too far uphill, by about half of its enthalpy's mean size, so a lack of growth, or etching, may be false even where they agree. This model missed our pass mark against published processes (70% of each outcome right, and temperatures within 50 K, better than guessing their median and 75% in order). So did an earlier version, whose cases guided its changes. It ran at its own doses, on flat faces, and is fitted to no case, but wasn't built blind to any. Growth counted, self-limited or not, at any temperature that the paper tried, unless one foreign solid stayed favoured. The figures are rev-vdW-DF2's. Its new cases are too few for a pass. Of 6 processes that grew the metal, it grew it in 3, but all of those are just old cases with one more dose. In 6 that grew an oxide or a nitride, it grew no metal, but nothing else either. For 7 precursors, its temperatures of decomposition were a mean 219 K from the published ones (42% of the absolute temperature; +162 K with its sign), or 120 K (23%; +40 K) if their carbon can become graphite, against 85 K for guessing their median. Many of the published ones are only upper bounds, and one is disputed. On the old cases, which are no test of the changes, it grew the metal in 19 of the 24 that did (RPBE in 4, and rev-vdW-DF2 in 2 if every adsorbate crowds every other), and wrongly in 3 of the 11 that didn't. It was off by 78 K (16%; +58 K) in 18 lowest reported temperatures of growth, against 47 K for guessing, and by 267 K (50%; +255 K) in 8 of decomposition, or 126 K (24%; +37 K) with graphite, against 86 K. Temperatures outside 50 to 650 °C count as those ends, and without graphite 9 of the 15 precursors didn't decompose below 650 °C. Most of the processes that grew the metal burn the ligands of Ru, Rh or Ir, and none confirms the model's growth from a chloride, or of a silicide or an aluminide. The model also missed our pass mark on published processes for Co, Cu, Ni, Pt, W and four nitrides, with no silicide or aluminide among them. They were listed beforehand, but the model was then changed after runs on closely related cycles, and a few weren't calculated. In rev-vdW-DF2 it grew the metal in 13 of 15 that did (7 if every adsorbate crowds every other, and 4 in RPBE), though two of those were only a Cu precursor's own decomposition. The count stayed at 13 until more of nitrogen's steps were added, which made it 14, but that came after these results had been seen, so the gain is no test. It grew the metal in just 2 of 12 more that had been set aside as poorer tests. It grew a conducting nitride in 2 of 10 that did, and only from 450 °C. Of 28 that gave an oxide, another nitride or nothing, it wrongly grew the conductor in 11 (4 with that crowding), and nothing in 14. With O₂ or O₃ as the only co-reactant, all 12 processes of Co, Cu, Ni and W really gave oxides, but it gave the metal in 7. It was off by a mean 122 K (23% of the absolute temperature; +89 K with its sign) in 11 lowest reported temperatures of growth, most of all on the nitrides, against 79 K for guessing their median. In 11 temperatures of decomposition, many only bounds and none on Cu or Ni, it was off by 264 K (51%; +264 K), or 135 K (26%; +84 K) with graphite, against 66 K. Those figures count as 650 °C the 2 that didn't grow below that, and the 7 that didn't decompose (1 with graphite)."], "members": [{"member": "Mo((CH3)3CN)2(N(CH3)2)2", "note": "No temperature can be given in rev-vdW-DF2, r²SCAN+rVV10, optB88-vdW and RPBE. On a nitride the model has only some of the states through which a real cycle may run, and the metal has to lose its halogens and organic ligands before it joins the film. That can decide the outcome, so a lack of growth may be false. The precursor's carbon has no sink in the model's main runs, so any that stays shuts the face, and limits the growth by assumption. A lack of deposition by the precursor alone, or a window's upper end, is therefore no sign that it's stable. In the other limit, if its carbon can also become graphite with no barrier, which may be too easy, the precursor alone first goes on depositing at 425 °C in rev-vdW-DF2. Only bare C atoms and chains become graphite, so any other fragments can jam the face, and delay that by over 100 K. Near or below the simulated amounts of C* and N*, DFT's layers rebuild the face or react, so their saturation is unsure, and a real face may go on reacting."}, {"member": "Mo(C6H6)2", "note": "No temperature can be given in rev-vdW-DF2, r²SCAN+rVV10, optB88-vdW and RPBE. On a nitride the model has only some of the states through which a real cycle may run, and the metal has to lose its halogens and organic ligands before it joins the film. That can decide the outcome, so a lack of growth may be false. The precursor's carbon has no sink in the model's main runs, so any that stays shuts the face, and limits the growth by assumption. A lack of deposition by the precursor alone, or a window's upper end, is therefore no sign that it's stable. In the other limit, if its carbon can also become graphite with no barrier, which may be too easy, the precursor alone first goes on depositing at 350 °C in rev-vdW-DF2. Only bare C atoms and chains become graphite, so any other fragments can jam the face, and delay that by over 100 K. Near or below the simulated amounts of C*, DFT's layers rebuild the face or react, so their saturation is unsure, and a real face may go on reacting."}, {"member": "Mo(CO)6", "note": "With shared crowding, 473 K. On a nitride the model has only some of the states through which a real cycle may run, and the metal has to lose its halogens and organic ligands before it joins the film. That can decide the outcome, so a lack of growth may be false. Any metal from the precursor by itself grows at this compound face's rates, though it would soon cover the face, so such growth may be false. The precursor's carbon has no sink in the model's main runs, so any that stays shuts the face, and limits the growth by assumption. A lack of deposition by the precursor alone, or a window's upper end, is therefore no sign that it's stable. In the other limit, if its carbon can also become graphite with no barrier, which may be too easy, the precursor alone first goes on depositing at 225 °C in rev-vdW-DF2. Only bare C atoms and chains become graphite, so any other fragments can jam the face, and delay that by over 100 K. Near or below the simulated amounts of C*, DFT's layers rebuild the face or react, so their saturation is unsure, and a real face may go on reacting.", "rev-vdW-DF2": 523.0, "r²SCAN+rVV10": 523.0, "optB88-vdW": 448.0, "RPBE": 423.0}, {"member": "Mo(N(CH3)2)4", "note": "No temperature can be given in rev-vdW-DF2, r²SCAN+rVV10, optB88-vdW and RPBE. With shared crowding, 448 K. On a nitride the model has only some of the states through which a real cycle may run, and the metal has to lose its halogens and organic ligands before it joins the film. That can decide the outcome, so a lack of growth may be false. The precursor's carbon has no sink in the model's main runs, so any that stays shuts the face, and limits the growth by assumption. A lack of deposition by the precursor alone, or a window's upper end, is therefore no sign that it's stable. In the other limit, if its carbon can also become graphite with no barrier, which may be too easy, the precursor alone first goes on depositing at 300 °C in rev-vdW-DF2. Only bare C atoms and chains become graphite, so any other fragments can jam the face, and delay that by over 100 K. Near or below the simulated amounts of C* and N*, DFT's layers rebuild the face or react, so their saturation is unsure, and a real face may go on reacting."}, {"member": "Mo(PF3)6", "note": "None up to 923 K in rev-vdW-DF2, r²SCAN+rVV10, optB88-vdW and RPBE. On a nitride the model has only some of the states through which a real cycle may run, and the metal has to lose its halogens and organic ligands before it joins the film. That can decide the outcome, so a lack of growth may be false."}, {"member": "MoBr4", "note": "None up to 923 K in RPBE. On a nitride the model has only some of the states through which a real cycle may run, and the metal has to lose its halogens and organic ligands before it joins the film. That can decide the outcome, so a lack of growth may be false. Any metal from the precursor by itself grows at this compound face's rates, though it would soon cover the face, so such growth may be false.", "rev-vdW-DF2": 623.0, "r²SCAN+rVV10": 748.0, "optB88-vdW": 648.0}, {"member": "MoCl4", "note": "None up to 923 K in rev-vdW-DF2, r²SCAN+rVV10, optB88-vdW and RPBE. On a nitride the model has only some of the states through which a real cycle may run, and the metal has to lose its halogens and organic ligands before it joins the film. That can decide the outcome, so a lack of growth may be false."}, {"member": "MoCl5", "note": "None up to 923 K in rev-vdW-DF2, r²SCAN+rVV10, optB88-vdW and RPBE. On a nitride the model has only some of the states through which a real cycle may run, and the metal has to lose its halogens and organic ligands before it joins the film. That can decide the outcome, so a lack of growth may be false."}, {"member": "MoF5", "note": "None up to 923 K in r²SCAN+rVV10, optB88-vdW and RPBE. On a nitride the model has only some of the states through which a real cycle may run, and the metal has to lose its halogens and organic ligands before it joins the film. That can decide the outcome, so a lack of growth may be false. Any metal from the precursor by itself grows at this compound face's rates, though it would soon cover the face, so such growth may be false. MoF4 leaves as fast as its vapour pressure in the model allows at 225 to 300 °C in r²SCAN+rVV10; 200 to 250 °C in optB88-vdW. That rate is an upper bound, and the pressure can be several powers of ten off, so any etching, onset or end of growth there is unsure.", "rev-vdW-DF2": 873.0}, {"member": "MoF6", "note": "None up to 923 K in rev-vdW-DF2, r²SCAN+rVV10, optB88-vdW and RPBE. On a nitride the model has only some of the states through which a real cycle may run, and the metal has to lose its halogens and organic ligands before it joins the film. That can decide the outcome, so a lack of growth may be false."}, {"member": "MoH2Cp2", "note": "No temperature can be given in rev-vdW-DF2, r²SCAN+rVV10, optB88-vdW and RPBE. On a nitride the model has only some of the states through which a real cycle may run, and the metal has to lose its halogens and organic ligands before it joins the film. That can decide the outcome, so a lack of growth may be false. As the precursor lands, a ligand already lets go of much of its hold on the metal, so its binding includes that, and its first barriers aren't those of the whole molecule. Whether a search finds such a form is partly chance, and can make similar precursors' binding differ by over 2 eV. The precursor's carbon has no sink in the model's main runs, so any that stays shuts the face, and limits the growth by assumption. A lack of deposition by the precursor alone, or a window's upper end, is therefore no sign that it's stable. In the other limit, if its carbon can also become graphite with no barrier, which may be too easy, the precursor alone first goes on depositing at 300 °C in rev-vdW-DF2. Only bare C atoms and chains become graphite, so any other fragments can jam the face, and delay that by over 100 K."}, {"member": "MoI4", "note": "On a nitride the model has only some of the states through which a real cycle may run, and the metal has to lose its halogens and organic ligands before it joins the film. That can decide the outcome, so a lack of growth may be false. Any metal from the precursor by itself grows at this compound face's rates, though it would soon cover the face, so such growth may be false. MoI3 leaves as fast as its vapour pressure in the model allows at 400 to 450 °C in rev-vdW-DF2; 425 to 550 °C in r²SCAN+rVV10; 425 to 475 °C in optB88-vdW. That rate is an upper bound, and the pressure can be several powers of ten off, so any etching, onset or end of growth there is unsure. In rev-vdW-DF2 MoI4's dose is over 10,000 times its vapour pressure at 50 to 75 °C, so it would probably just condense there. The model doesn't let it, so any growth there may be false.", "rev-vdW-DF2": 573.0, "r²SCAN+rVV10": 673.0, "optB88-vdW": 598.0, "RPBE": 598.0}, {"member": "MoO2Br2", "note": "None up to 923 K in rev-vdW-DF2, r²SCAN+rVV10, optB88-vdW and RPBE. With shared crowding, 698 K. On a nitride the model has only some of the states through which a real cycle may run, and the metal has to lose its halogens and organic ligands before it joins the film. That can decide the outcome, so a lack of growth may be false. MoO2Br or MoOBr2 leaves as fast as its vapour pressure in the model allows at 475 °C in rev-vdW-DF2; 375 and 500 to 550 °C in r²SCAN+rVV10; 500 to 525 °C in optB88-vdW. That rate is an upper bound, and the pressure can be several powers of ten off, so any etching, onset or end of growth there is unsure."}, {"member": "MoO2Cl2", "note": "None up to 923 K in rev-vdW-DF2, r²SCAN+rVV10, optB88-vdW and RPBE. On a nitride the model has only some of the states through which a real cycle may run, and the metal has to lose its halogens and organic ligands before it joins the film. That can decide the outcome, so a lack of growth may be false. MoO2Cl or MoOCl2 leaves as fast as its vapour pressure in the model allows at 450 °C in rev-vdW-DF2; 350 and 500 to 525 °C in r²SCAN+rVV10; 350 and 475 to 525 °C in optB88-vdW. That rate is an upper bound, and the pressure can be several powers of ten off, so any etching, onset or end of growth there is unsure."}, {"member": "MoOCl4", "note": "None up to 923 K in rev-vdW-DF2, r²SCAN+rVV10, optB88-vdW and RPBE. On a nitride the model has only some of the states through which a real cycle may run, and the metal has to lose its halogens and organic ligands before it joins the film. That can decide the outcome, so a lack of growth may be false."}], "agreement": {"margin": 25.0, "all methods but RPBE": {"on_each_member's_sign": {"agree": 3, "disagree": 0}, "on_each_pair's_order": {"agree": 3, "disagree": 0}}, "all methods": {"on_each_member's_sign": {"agree": 3, "disagree": 0}, "on_each_pair's_order": {"agree": 3, "disagree": 0}}, "r²SCAN+rVV10 against rev-vdW-DF2": {"on_each_member's_sign": {"agree": 3, "disagree": 0}, "on_each_pair's_order": {"agree": 3, "disagree": 0}, "mean_difference": 75.0, "mean_absolute_difference_as_percent_of_the_mean_size": 13.1, "mean_absolute_difference_in_changes_between_members_as_percent_of_their_mean_size": 125.0}, "optB88-vdW against rev-vdW-DF2": {"on_each_member's_sign": {"agree": 3, "disagree": 0}, "on_each_pair's_order": {"agree": 3, "disagree": 0}, "mean_difference": -8.33, "mean_absolute_difference_as_percent_of_the_mean_size": 7.3, "mean_absolute_difference_in_changes_between_members_as_percent_of_their_mean_size": 100.0}, "RPBE against rev-vdW-DF2": {"on_each_member's_sign": {"agree": 2, "disagree": 0}, "on_each_pair's_order": {"agree": 1, "disagree": 0}, "mean_difference": -37.5, "mean_absolute_difference_as_percent_of_the_mean_size": 11.4, "mean_absolute_difference_in_changes_between_members_as_percent_of_their_mean_size": 250.0}}}, {"quantity": "the lowest temperature at which one dose of the precursor by itself leaves a C atom a nm² in broken ligands, in K", "methods_and_checks": ["Our own mean-field simulations of thermal ALD on one face of the film, every 25 °C from 50 to 650 °C, with rate constants from plane-wave DFT: rev-vdW-DF2's structures and vibrations, and each functional's single points. Doses are 10 Pa of the precursor for 2 s and 100 Pa of each co-reactant for 10 s. optB88-vdW is close kin to rev-vdW-DF2, and RPBE has no dispersion, which can give a molecule a false barrier to landing. The model has only the film's own surface and buries free carbon only where a quantity says so, so it can miss the decomposition that ends a real window. It assumes that by-products never return, so that an uphill cycle can run, that a dose of Si or B limits itself, and that just one layer of a compound film can react in a cycle, and mixes freely. It also assumes that H and a co-reactant's own species don't crowd the precursor's, though in DFT's layers they do. Many windows rest on that, so a note gives rev-vdW-DF2's value with shared crowding where it differs. Each cycle has its own list of steps, whose choice can change a carbon-bearing precursor's growth hundreds of times, and decide whether there is any. A full layer can jam, since a step's products need their whole size in it, which can give a false lack of growth. Growth can be very sensitive to those sizes: making one residue 7% smaller cut one cycle's a hundredfold, and giving fragments that differ only in H their own sizes, in place of one, moved some onsets by over 200 K, in several functionals alike. Growth counts as the film's where it's near its composition, the precursor doesn't go on depositing with its residues, and no one foreign solid stays favoured, with over one atom a nm² of its foreign elements on the face, through all the doses (in unlimited growth, the precursor's) of the last cycle, or of most of the last ones where they swing. One usually is after some dose, so a real film may be impure. Growth doesn't count as self-limited where a longer dose of the precursor, or of a co-reactant with Al or Zn, was found to raise the deposit steeply, to several layers. All four functionals put every checked deposition from a halide, a carbonyl or RuO4 too far uphill, by about half of its enthalpy's mean size, so a lack of growth, or etching, may be false even where they agree. This model missed our pass mark against published processes (70% of each outcome right, and temperatures within 50 K, better than guessing their median and 75% in order). So did an earlier version, whose cases guided its changes. It ran at its own doses, on flat faces, and is fitted to no case, but wasn't built blind to any. Growth counted, self-limited or not, at any temperature that the paper tried, unless one foreign solid stayed favoured. The figures are rev-vdW-DF2's. Its new cases are too few for a pass. Of 6 processes that grew the metal, it grew it in 3, but all of those are just old cases with one more dose. In 6 that grew an oxide or a nitride, it grew no metal, but nothing else either. For 7 precursors, its temperatures of decomposition were a mean 219 K from the published ones (42% of the absolute temperature; +162 K with its sign), or 120 K (23%; +40 K) if their carbon can become graphite, against 85 K for guessing their median. Many of the published ones are only upper bounds, and one is disputed. On the old cases, which are no test of the changes, it grew the metal in 19 of the 24 that did (RPBE in 4, and rev-vdW-DF2 in 2 if every adsorbate crowds every other), and wrongly in 3 of the 11 that didn't. It was off by 78 K (16%; +58 K) in 18 lowest reported temperatures of growth, against 47 K for guessing, and by 267 K (50%; +255 K) in 8 of decomposition, or 126 K (24%; +37 K) with graphite, against 86 K. Temperatures outside 50 to 650 °C count as those ends, and without graphite 9 of the 15 precursors didn't decompose below 650 °C. Most of the processes that grew the metal burn the ligands of Ru, Rh or Ir, and none confirms the model's growth from a chloride, or of a silicide or an aluminide. The model also missed our pass mark on published processes for Co, Cu, Ni, Pt, W and four nitrides, with no silicide or aluminide among them. They were listed beforehand, but the model was then changed after runs on closely related cycles, and a few weren't calculated. In rev-vdW-DF2 it grew the metal in 13 of 15 that did (7 if every adsorbate crowds every other, and 4 in RPBE), though two of those were only a Cu precursor's own decomposition. The count stayed at 13 until more of nitrogen's steps were added, which made it 14, but that came after these results had been seen, so the gain is no test. It grew the metal in just 2 of 12 more that had been set aside as poorer tests. It grew a conducting nitride in 2 of 10 that did, and only from 450 °C. Of 28 that gave an oxide, another nitride or nothing, it wrongly grew the conductor in 11 (4 with that crowding), and nothing in 14. With O₂ or O₃ as the only co-reactant, all 12 processes of Co, Cu, Ni and W really gave oxides, but it gave the metal in 7. It was off by a mean 122 K (23% of the absolute temperature; +89 K with its sign) in 11 lowest reported temperatures of growth, most of all on the nitrides, against 79 K for guessing their median. In 11 temperatures of decomposition, many only bounds and none on Cu or Ni, it was off by 264 K (51%; +264 K), or 135 K (26%; +84 K) with graphite, against 66 K. Those figures count as 650 °C the 2 that didn't grow below that, and the 7 that didn't decompose (1 with graphite)."], "members": [{"member": "Mo((CH3)3CN)2(N(CH3)2)2", "note": "None up to 923 K in RPBE. Perhaps lower in rev-vdW-DF2, r²SCAN+rVV10 and optB88-vdW. On a nitride the model has only some of the states through which a real cycle may run, and the metal has to lose its halogens and organic ligands before it joins the film. That can decide the outcome, so a lack of growth may be false. The precursor's carbon has no sink in the model's main runs, so any that stays shuts the face, and limits the growth by assumption. A lack of deposition by the precursor alone, or a window's upper end, is therefore no sign that it's stable. In the other limit, if its carbon can also become graphite with no barrier, which may be too easy, the precursor alone first goes on depositing at 425 °C in rev-vdW-DF2. Only bare C atoms and chains become graphite, so any other fragments can jam the face, and delay that by over 100 K. Near or below the simulated amounts of C* and N*, DFT's layers rebuild the face or react, so their saturation is unsure, and a real face may go on reacting.", "rev-vdW-DF2": 323.0, "r²SCAN+rVV10": 323.0, "optB88-vdW": 323.0}, {"member": "Mo(C6H6)2", "note": "None up to 923 K in RPBE. Perhaps lower in rev-vdW-DF2, r²SCAN+rVV10 and optB88-vdW. On a nitride the model has only some of the states through which a real cycle may run, and the metal has to lose its halogens and organic ligands before it joins the film. That can decide the outcome, so a lack of growth may be false. The precursor's carbon has no sink in the model's main runs, so any that stays shuts the face, and limits the growth by assumption. A lack of deposition by the precursor alone, or a window's upper end, is therefore no sign that it's stable. In the other limit, if its carbon can also become graphite with no barrier, which may be too easy, the precursor alone first goes on depositing at 350 °C in rev-vdW-DF2. Only bare C atoms and chains become graphite, so any other fragments can jam the face, and delay that by over 100 K. Near or below the simulated amounts of C*, DFT's layers rebuild the face or react, so their saturation is unsure, and a real face may go on reacting.", "rev-vdW-DF2": 323.0, "r²SCAN+rVV10": 323.0, "optB88-vdW": 323.0}, {"member": "Mo(CO)6", "note": "With shared crowding, 748 K. On a nitride the model has only some of the states through which a real cycle may run, and the metal has to lose its halogens and organic ligands before it joins the film. That can decide the outcome, so a lack of growth may be false. Any metal from the precursor by itself grows at this compound face's rates, though it would soon cover the face, so such growth may be false. The precursor's carbon has no sink in the model's main runs, so any that stays shuts the face, and limits the growth by assumption. A lack of deposition by the precursor alone, or a window's upper end, is therefore no sign that it's stable. In the other limit, if its carbon can also become graphite with no barrier, which may be too easy, the precursor alone first goes on depositing at 225 °C in rev-vdW-DF2. Only bare C atoms and chains become graphite, so any other fragments can jam the face, and delay that by over 100 K. Near or below the simulated amounts of C*, DFT's layers rebuild the face or react, so their saturation is unsure, and a real face may go on reacting.", "rev-vdW-DF2": 498.0, "r²SCAN+rVV10": 523.0, "optB88-vdW": 448.0, "RPBE": 548.0}, {"member": "Mo(N(CH3)2)4", "note": "Perhaps lower in rev-vdW-DF2, r²SCAN+rVV10, optB88-vdW and RPBE. On a nitride the model has only some of the states through which a real cycle may run, and the metal has to lose its halogens and organic ligands before it joins the film. That can decide the outcome, so a lack of growth may be false. The precursor's carbon has no sink in the model's main runs, so any that stays shuts the face, and limits the growth by assumption. A lack of deposition by the precursor alone, or a window's upper end, is therefore no sign that it's stable. In the other limit, if its carbon can also become graphite with no barrier, which may be too easy, the precursor alone first goes on depositing at 300 °C in rev-vdW-DF2. Only bare C atoms and chains become graphite, so any other fragments can jam the face, and delay that by over 100 K. Near or below the simulated amounts of C* and N*, DFT's layers rebuild the face or react, so their saturation is unsure, and a real face may go on reacting.", "rev-vdW-DF2": 323.0, "r²SCAN+rVV10": 323.0, "optB88-vdW": 323.0, "RPBE": 323.0}, {"member": "MoH2Cp2", "note": "Perhaps lower in rev-vdW-DF2, r²SCAN+rVV10, optB88-vdW and RPBE. On a nitride the model has only some of the states through which a real cycle may run, and the metal has to lose its halogens and organic ligands before it joins the film. That can decide the outcome, so a lack of growth may be false. As the precursor lands, a ligand already lets go of much of its hold on the metal, so its binding includes that, and its first barriers aren't those of the whole molecule. Whether a search finds such a form is partly chance, and can make similar precursors' binding differ by over 2 eV. The precursor's carbon has no sink in the model's main runs, so any that stays shuts the face, and limits the growth by assumption. A lack of deposition by the precursor alone, or a window's upper end, is therefore no sign that it's stable. In the other limit, if its carbon can also become graphite with no barrier, which may be too easy, the precursor alone first goes on depositing at 300 °C in rev-vdW-DF2. Only bare C atoms and chains become graphite, so any other fragments can jam the face, and delay that by over 100 K.", "rev-vdW-DF2": 323.0, "r²SCAN+rVV10": 323.0, "optB88-vdW": 323.0, "RPBE": 323.0}], "agreement": {"margin": 25.0, "all methods but RPBE": {"on_each_member's_sign": {"agree": 5, "disagree": 0}, "on_each_pair's_order": {"agree": 4, "disagree": 0, "too_close_to_tell": 6}}, "all methods": {"on_each_member's_sign": {"agree": 5, "disagree": 0}, "on_each_pair's_order": {"agree": 4, "disagree": 0, "too_close_to_tell": 6}}, "r²SCAN+rVV10 against rev-vdW-DF2": {"on_each_member's_sign": {"agree": 5, "disagree": 0}, "on_each_pair's_order": {"agree": 4, "disagree": 0, "too_close_to_tell": 6}, "mean_difference": 5.0, "mean_absolute_difference_as_percent_of_the_mean_size": 1.4, "mean_absolute_difference_in_changes_between_members_as_percent_of_their_mean_size": 14.3}, "optB88-vdW against rev-vdW-DF2": {"on_each_member's_sign": {"agree": 5, "disagree": 0}, "on_each_pair's_order": {"agree": 4, "disagree": 0, "too_close_to_tell": 6}, "mean_difference": -10.0, "mean_absolute_difference_as_percent_of_the_mean_size": 2.8, "mean_absolute_difference_in_changes_between_members_as_percent_of_their_mean_size": 28.6}, "RPBE against rev-vdW-DF2": {"on_each_member's_sign": {"agree": 3, "disagree": 0}, "on_each_pair's_order": {"agree": 2, "disagree": 0, "too_close_to_tell": 1}, "mean_difference": 16.7, "mean_absolute_difference_as_percent_of_the_mean_size": 4.4, "mean_absolute_difference_in_changes_between_members_as_percent_of_their_mean_size": 28.6}}}, {"quantity": "the lowest temperature at which the precursor by itself goes on depositing if its carbon can also become graphite with no barrier, in K", "methods_and_checks": ["Our own mean-field simulations of thermal ALD on one face of the film, every 25 °C from 50 to 650 °C, with rate constants from plane-wave DFT: rev-vdW-DF2's structures and vibrations, and each functional's single points. Doses are 10 Pa of the precursor for 2 s and 100 Pa of each co-reactant for 10 s. optB88-vdW is close kin to rev-vdW-DF2, and RPBE has no dispersion, which can give a molecule a false barrier to landing. The model has only the film's own surface and buries free carbon only where a quantity says so, so it can miss the decomposition that ends a real window. It assumes that by-products never return, so that an uphill cycle can run, that a dose of Si or B limits itself, and that just one layer of a compound film can react in a cycle, and mixes freely. It also assumes that H and a co-reactant's own species don't crowd the precursor's, though in DFT's layers they do. Many windows rest on that, so a note gives rev-vdW-DF2's value with shared crowding where it differs. Each cycle has its own list of steps, whose choice can change a carbon-bearing precursor's growth hundreds of times, and decide whether there is any. A full layer can jam, since a step's products need their whole size in it, which can give a false lack of growth. Growth can be very sensitive to those sizes: making one residue 7% smaller cut one cycle's a hundredfold, and giving fragments that differ only in H their own sizes, in place of one, moved some onsets by over 200 K, in several functionals alike. Growth counts as the film's where it's near its composition, the precursor doesn't go on depositing with its residues, and no one foreign solid stays favoured, with over one atom a nm² of its foreign elements on the face, through all the doses (in unlimited growth, the precursor's) of the last cycle, or of most of the last ones where they swing. One usually is after some dose, so a real film may be impure. Growth doesn't count as self-limited where a longer dose of the precursor, or of a co-reactant with Al or Zn, was found to raise the deposit steeply, to several layers. All four functionals put every checked deposition from a halide, a carbonyl or RuO4 too far uphill, by about half of its enthalpy's mean size, so a lack of growth, or etching, may be false even where they agree. This model missed our pass mark against published processes (70% of each outcome right, and temperatures within 50 K, better than guessing their median and 75% in order). So did an earlier version, whose cases guided its changes. It ran at its own doses, on flat faces, and is fitted to no case, but wasn't built blind to any. Growth counted, self-limited or not, at any temperature that the paper tried, unless one foreign solid stayed favoured. The figures are rev-vdW-DF2's. Its new cases are too few for a pass. Of 6 processes that grew the metal, it grew it in 3, but all of those are just old cases with one more dose. In 6 that grew an oxide or a nitride, it grew no metal, but nothing else either. For 7 precursors, its temperatures of decomposition were a mean 219 K from the published ones (42% of the absolute temperature; +162 K with its sign), or 120 K (23%; +40 K) if their carbon can become graphite, against 85 K for guessing their median. Many of the published ones are only upper bounds, and one is disputed. On the old cases, which are no test of the changes, it grew the metal in 19 of the 24 that did (RPBE in 4, and rev-vdW-DF2 in 2 if every adsorbate crowds every other), and wrongly in 3 of the 11 that didn't. It was off by 78 K (16%; +58 K) in 18 lowest reported temperatures of growth, against 47 K for guessing, and by 267 K (50%; +255 K) in 8 of decomposition, or 126 K (24%; +37 K) with graphite, against 86 K. Temperatures outside 50 to 650 °C count as those ends, and without graphite 9 of the 15 precursors didn't decompose below 650 °C. Most of the processes that grew the metal burn the ligands of Ru, Rh or Ir, and none confirms the model's growth from a chloride, or of a silicide or an aluminide. The model also missed our pass mark on published processes for Co, Cu, Ni, Pt, W and four nitrides, with no silicide or aluminide among them. They were listed beforehand, but the model was then changed after runs on closely related cycles, and a few weren't calculated. In rev-vdW-DF2 it grew the metal in 13 of 15 that did (7 if every adsorbate crowds every other, and 4 in RPBE), though two of those were only a Cu precursor's own decomposition. The count stayed at 13 until more of nitrogen's steps were added, which made it 14, but that came after these results had been seen, so the gain is no test. It grew the metal in just 2 of 12 more that had been set aside as poorer tests. It grew a conducting nitride in 2 of 10 that did, and only from 450 °C. Of 28 that gave an oxide, another nitride or nothing, it wrongly grew the conductor in 11 (4 with that crowding), and nothing in 14. With O₂ or O₃ as the only co-reactant, all 12 processes of Co, Cu, Ni and W really gave oxides, but it gave the metal in 7. It was off by a mean 122 K (23% of the absolute temperature; +89 K with its sign) in 11 lowest reported temperatures of growth, most of all on the nitrides, against 79 K for guessing their median. In 11 temperatures of decomposition, many only bounds and none on Cu or Ni, it was off by 264 K (51%; +264 K), or 135 K (26%; +84 K) with graphite, against 66 K. Those figures count as 650 °C the 2 that didn't grow below that, and the 7 that didn't decompose (1 with graphite)."], "members": [{"member": "Mo((CH3)3CN)2(N(CH3)2)2", "note": "No temperature can be given in RPBE. With shared crowding, 873 K. On a nitride the model has only some of the states through which a real cycle may run, and the metal has to lose its halogens and organic ligands before it joins the film. That can decide the outcome, so a lack of growth may be false. The precursor's carbon has no sink in the model's main runs, so any that stays shuts the face, and limits the growth by assumption. A lack of deposition by the precursor alone, or a window's upper end, is therefore no sign that it's stable. In the other limit, if its carbon can also become graphite with no barrier, which may be too easy, the precursor alone first goes on depositing at 425 °C in rev-vdW-DF2. Only bare C atoms and chains become graphite, so any other fragments can jam the face, and delay that by over 100 K. Near or below the simulated amounts of C* and N*, DFT's layers rebuild the face or react, so their saturation is unsure, and a real face may go on reacting.", "rev-vdW-DF2": 698.0, "r²SCAN+rVV10": 723.0, "optB88-vdW": 698.0}, {"member": "Mo(C6H6)2", "note": "No temperature can be given in RPBE. With shared crowding, 673 K. On a nitride the model has only some of the states through which a real cycle may run, and the metal has to lose its halogens and organic ligands before it joins the film. That can decide the outcome, so a lack of growth may be false. The precursor's carbon has no sink in the model's main runs, so any that stays shuts the face, and limits the growth by assumption. A lack of deposition by the precursor alone, or a window's upper end, is therefore no sign that it's stable. In the other limit, if its carbon can also become graphite with no barrier, which may be too easy, the precursor alone first goes on depositing at 350 °C in rev-vdW-DF2. Only bare C atoms and chains become graphite, so any other fragments can jam the face, and delay that by over 100 K. Near or below the simulated amounts of C*, DFT's layers rebuild the face or react, so their saturation is unsure, and a real face may go on reacting.", "rev-vdW-DF2": 623.0, "r²SCAN+rVV10": 698.0, "optB88-vdW": 623.0}, {"member": "Mo(CO)6", "note": "With shared crowding, 473 K. On a nitride the model has only some of the states through which a real cycle may run, and the metal has to lose its halogens and organic ligands before it joins the film. That can decide the outcome, so a lack of growth may be false. Any metal from the precursor by itself grows at this compound face's rates, though it would soon cover the face, so such growth may be false. The precursor's carbon has no sink in the model's main runs, so any that stays shuts the face, and limits the growth by assumption. A lack of deposition by the precursor alone, or a window's upper end, is therefore no sign that it's stable. In the other limit, if its carbon can also become graphite with no barrier, which may be too easy, the precursor alone first goes on depositing at 225 °C in rev-vdW-DF2. Only bare C atoms and chains become graphite, so any other fragments can jam the face, and delay that by over 100 K. Near or below the simulated amounts of C*, DFT's layers rebuild the face or react, so their saturation is unsure, and a real face may go on reacting.", "rev-vdW-DF2": 498.0, "r²SCAN+rVV10": 523.0, "optB88-vdW": 448.0, "RPBE": 423.0}, {"member": "Mo(N(CH3)2)4", "note": "No temperature can be given in RPBE. With shared crowding, 448 K. On a nitride the model has only some of the states through which a real cycle may run, and the metal has to lose its halogens and organic ligands before it joins the film. That can decide the outcome, so a lack of growth may be false. The precursor's carbon has no sink in the model's main runs, so any that stays shuts the face, and limits the growth by assumption. A lack of deposition by the precursor alone, or a window's upper end, is therefore no sign that it's stable. In the other limit, if its carbon can also become graphite with no barrier, which may be too easy, the precursor alone first goes on depositing at 300 °C in rev-vdW-DF2. Only bare C atoms and chains become graphite, so any other fragments can jam the face, and delay that by over 100 K. Near or below the simulated amounts of C* and N*, DFT's layers rebuild the face or react, so their saturation is unsure, and a real face may go on reacting.", "rev-vdW-DF2": 573.0, "r²SCAN+rVV10": 548.0, "optB88-vdW": 548.0}, {"member": "MoH2Cp2", "note": "On a nitride the model has only some of the states through which a real cycle may run, and the metal has to lose its halogens and organic ligands before it joins the film. That can decide the outcome, so a lack of growth may be false. As the precursor lands, a ligand already lets go of much of its hold on the metal, so its binding includes that, and its first barriers aren't those of the whole molecule. Whether a search finds such a form is partly chance, and can make similar precursors' binding differ by over 2 eV. The precursor's carbon has no sink in the model's main runs, so any that stays shuts the face, and limits the growth by assumption. A lack of deposition by the precursor alone, or a window's upper end, is therefore no sign that it's stable. In the other limit, if its carbon can also become graphite with no barrier, which may be too easy, the precursor alone first goes on depositing at 300 °C in rev-vdW-DF2. Only bare C atoms and chains become graphite, so any other fragments can jam the face, and delay that by over 100 K.", "rev-vdW-DF2": 573.0, "r²SCAN+rVV10": 573.0, "optB88-vdW": 573.0, "RPBE": 548.0}], "agreement": {"margin": 25.0, "all methods but RPBE": {"on_each_member's_sign": {"agree": 5, "disagree": 0}, "on_each_pair's_order": {"agree": 7, "disagree": 0, "too_close_to_tell": 3}}, "all methods": {"on_each_member's_sign": {"agree": 5, "disagree": 0}, "on_each_pair's_order": {"agree": 7, "disagree": 0, "too_close_to_tell": 3}}, "r²SCAN+rVV10 against rev-vdW-DF2": {"on_each_member's_sign": {"agree": 5, "disagree": 0}, "on_each_pair's_order": {"agree": 7, "disagree": 0, "too_close_to_tell": 3}, "mean_difference": 20.0, "mean_absolute_difference_as_percent_of_the_mean_size": 5.1, "mean_absolute_difference_in_changes_between_members_as_percent_of_their_mean_size": 50.0}, "optB88-vdW against rev-vdW-DF2": {"on_each_member's_sign": {"agree": 5, "disagree": 0}, "on_each_pair's_order": {"agree": 9, "disagree": 0, "too_close_to_tell": 1}, "mean_difference": -15.0, "mean_absolute_difference_as_percent_of_the_mean_size": 2.5, "mean_absolute_difference_in_changes_between_members_as_percent_of_their_mean_size": 27.8}, "RPBE against rev-vdW-DF2": {"on_each_member's_sign": {"agree": 2, "disagree": 0}, "on_each_pair's_order": {"agree": 1, "disagree": 0}, "mean_difference": -50.0, "mean_absolute_difference_as_percent_of_the_mean_size": 9.3, "mean_absolute_difference_in_changes_between_members_as_percent_of_their_mean_size": 66.7}}}, {"quantity": "the width of the film's window of self-limited growth up to 400 °C, in K (25 for each temperature in it)", "methods_and_checks": ["Our own mean-field simulations of thermal ALD on one face of the film, every 25 °C from 50 to 650 °C, with rate constants from plane-wave DFT: rev-vdW-DF2's structures and vibrations, and each functional's single points. Doses are 10 Pa of the precursor for 2 s and 100 Pa of each co-reactant for 10 s. optB88-vdW is close kin to rev-vdW-DF2, and RPBE has no dispersion, which can give a molecule a false barrier to landing. The model has only the film's own surface and buries free carbon only where a quantity says so, so it can miss the decomposition that ends a real window. It assumes that by-products never return, so that an uphill cycle can run, that a dose of Si or B limits itself, and that just one layer of a compound film can react in a cycle, and mixes freely. It also assumes that H and a co-reactant's own species don't crowd the precursor's, though in DFT's layers they do. Many windows rest on that, so a note gives rev-vdW-DF2's value with shared crowding where it differs. Each cycle has its own list of steps, whose choice can change a carbon-bearing precursor's growth hundreds of times, and decide whether there is any. A full layer can jam, since a step's products need their whole size in it, which can give a false lack of growth. Growth can be very sensitive to those sizes: making one residue 7% smaller cut one cycle's a hundredfold, and giving fragments that differ only in H their own sizes, in place of one, moved some onsets by over 200 K, in several functionals alike. Growth counts as the film's where it's near its composition, the precursor doesn't go on depositing with its residues, and no one foreign solid stays favoured, with over one atom a nm² of its foreign elements on the face, through all the doses (in unlimited growth, the precursor's) of the last cycle, or of most of the last ones where they swing. One usually is after some dose, so a real film may be impure. Growth doesn't count as self-limited where a longer dose of the precursor, or of a co-reactant with Al or Zn, was found to raise the deposit steeply, to several layers. All four functionals put every checked deposition from a halide, a carbonyl or RuO4 too far uphill, by about half of its enthalpy's mean size, so a lack of growth, or etching, may be false even where they agree. This model missed our pass mark against published processes (70% of each outcome right, and temperatures within 50 K, better than guessing their median and 75% in order). So did an earlier version, whose cases guided its changes. It ran at its own doses, on flat faces, and is fitted to no case, but wasn't built blind to any. Growth counted, self-limited or not, at any temperature that the paper tried, unless one foreign solid stayed favoured. The figures are rev-vdW-DF2's. Its new cases are too few for a pass. Of 6 processes that grew the metal, it grew it in 3, but all of those are just old cases with one more dose. In 6 that grew an oxide or a nitride, it grew no metal, but nothing else either. For 7 precursors, its temperatures of decomposition were a mean 219 K from the published ones (42% of the absolute temperature; +162 K with its sign), or 120 K (23%; +40 K) if their carbon can become graphite, against 85 K for guessing their median. Many of the published ones are only upper bounds, and one is disputed. On the old cases, which are no test of the changes, it grew the metal in 19 of the 24 that did (RPBE in 4, and rev-vdW-DF2 in 2 if every adsorbate crowds every other), and wrongly in 3 of the 11 that didn't. It was off by 78 K (16%; +58 K) in 18 lowest reported temperatures of growth, against 47 K for guessing, and by 267 K (50%; +255 K) in 8 of decomposition, or 126 K (24%; +37 K) with graphite, against 86 K. Temperatures outside 50 to 650 °C count as those ends, and without graphite 9 of the 15 precursors didn't decompose below 650 °C. Most of the processes that grew the metal burn the ligands of Ru, Rh or Ir, and none confirms the model's growth from a chloride, or of a silicide or an aluminide. The model also missed our pass mark on published processes for Co, Cu, Ni, Pt, W and four nitrides, with no silicide or aluminide among them. They were listed beforehand, but the model was then changed after runs on closely related cycles, and a few weren't calculated. In rev-vdW-DF2 it grew the metal in 13 of 15 that did (7 if every adsorbate crowds every other, and 4 in RPBE), though two of those were only a Cu precursor's own decomposition. The count stayed at 13 until more of nitrogen's steps were added, which made it 14, but that came after these results had been seen, so the gain is no test. It grew the metal in just 2 of 12 more that had been set aside as poorer tests. It grew a conducting nitride in 2 of 10 that did, and only from 450 °C. Of 28 that gave an oxide, another nitride or nothing, it wrongly grew the conductor in 11 (4 with that crowding), and nothing in 14. With O₂ or O₃ as the only co-reactant, all 12 processes of Co, Cu, Ni and W really gave oxides, but it gave the metal in 7. It was off by a mean 122 K (23% of the absolute temperature; +89 K with its sign) in 11 lowest reported temperatures of growth, most of all on the nitrides, against 79 K for guessing their median. In 11 temperatures of decomposition, many only bounds and none on Cu or Ni, it was off by 264 K (51%; +264 K), or 135 K (26%; +84 K) with graphite, against 66 K. Those figures count as 650 °C the 2 that didn't grow below that, and the 7 that didn't decompose (1 with graphite)."], "members": [{"member": "Mo((CH3)3CN)2(N(CH3)2)2", "note": "On a nitride the model has only some of the states through which a real cycle may run, and the metal has to lose its halogens and organic ligands before it joins the film. That can decide the outcome, so a lack of growth may be false. The precursor's carbon has no sink in the model's main runs, so any that stays shuts the face, and limits the growth by assumption. A lack of deposition by the precursor alone, or a window's upper end, is therefore no sign that it's stable. In the other limit, if its carbon can also become graphite with no barrier, which may be too easy, the precursor alone first goes on depositing at 425 °C in rev-vdW-DF2. Only bare C atoms and chains become graphite, so any other fragments can jam the face, and delay that by over 100 K. Near or below the simulated amounts of C* and N*, DFT's layers rebuild the face or react, so their saturation is unsure, and a real face may go on reacting.", "rev-vdW-DF2": 0.0, "r²SCAN+rVV10": 0.0, "optB88-vdW": 0.0, "RPBE": 0.0}, {"member": "Mo(C6H6)2", "note": "On a nitride the model has only some of the states through which a real cycle may run, and the metal has to lose its halogens and organic ligands before it joins the film. That can decide the outcome, so a lack of growth may be false. The precursor's carbon has no sink in the model's main runs, so any that stays shuts the face, and limits the growth by assumption. A lack of deposition by the precursor alone, or a window's upper end, is therefore no sign that it's stable. In the other limit, if its carbon can also become graphite with no barrier, which may be too easy, the precursor alone first goes on depositing at 350 °C in rev-vdW-DF2. Only bare C atoms and chains become graphite, so any other fragments can jam the face, and delay that by over 100 K. Near or below the simulated amounts of C*, DFT's layers rebuild the face or react, so their saturation is unsure, and a real face may go on reacting.", "rev-vdW-DF2": 0.0, "r²SCAN+rVV10": 0.0, "optB88-vdW": 0.0, "RPBE": 0.0}, {"member": "Mo(CO)6", "note": "On a nitride the model has only some of the states through which a real cycle may run, and the metal has to lose its halogens and organic ligands before it joins the film. That can decide the outcome, so a lack of growth may be false. In rev-vdW-DF2 a deposit of another composition grows at 650 °C, which doesn't count as the film. At 650 °C the solids gain 0.85 N for each Mo. Any metal from the precursor by itself grows at this compound face's rates, though it would soon cover the face, so such growth may be false. The precursor's carbon has no sink in the model's main runs, so any that stays shuts the face, and limits the growth by assumption. A lack of deposition by the precursor alone, or a window's upper end, is therefore no sign that it's stable. In the other limit, if its carbon can also become graphite with no barrier, which may be too easy, the precursor alone first goes on depositing at 225 °C in rev-vdW-DF2. Only bare C atoms and chains become graphite, so any other fragments can jam the face, and delay that by over 100 K. Near or below the simulated amounts of C*, DFT's layers rebuild the face or react, so their saturation is unsure, and a real face may go on reacting.", "rev-vdW-DF2": 0.0, "r²SCAN+rVV10": 0.0, "optB88-vdW": 0.0, "RPBE": 0.0}, {"member": "Mo(N(CH3)2)4", "note": "On a nitride the model has only some of the states through which a real cycle may run, and the metal has to lose its halogens and organic ligands before it joins the film. That can decide the outcome, so a lack of growth may be false. The precursor's carbon has no sink in the model's main runs, so any that stays shuts the face, and limits the growth by assumption. A lack of deposition by the precursor alone, or a window's upper end, is therefore no sign that it's stable. In the other limit, if its carbon can also become graphite with no barrier, which may be too easy, the precursor alone first goes on depositing at 300 °C in rev-vdW-DF2. Only bare C atoms and chains become graphite, so any other fragments can jam the face, and delay that by over 100 K. Near or below the simulated amounts of C* and N*, DFT's layers rebuild the face or react, so their saturation is unsure, and a real face may go on reacting.", "rev-vdW-DF2": 0.0, "r²SCAN+rVV10": 0.0, "optB88-vdW": 0.0, "RPBE": 0.0}, {"member": "Mo(PF3)6", "note": "On a nitride the model has only some of the states through which a real cycle may run, and the metal has to lose its halogens and organic ligands before it joins the film. That can decide the outcome, so a lack of growth may be false. Near or below the simulated amounts of C*, DFT's layers rebuild the face or react, so their saturation is unsure, and a real face may go on reacting.", "rev-vdW-DF2": 0.0, "r²SCAN+rVV10": 0.0, "optB88-vdW": 0.0, "RPBE": 0.0}, {"member": "MoBr4", "note": "On a nitride the model has only some of the states through which a real cycle may run, and the metal has to lose its halogens and organic ligands before it joins the film. That can decide the outcome, so a lack of growth may be false. In rev-vdW-DF2 a deposit of another composition grows at 475 to 575 °C, which doesn't count as the film. At 475 °C the solids gain 1.0 N for each Mo. Any metal from the precursor by itself grows at this compound face's rates, though it would soon cover the face, so such growth may be false. Near or below the simulated amounts of C*, DFT's layers rebuild the face or react, so their saturation is unsure, and a real face may go on reacting.", "rev-vdW-DF2": 0.0, "r²SCAN+rVV10": 0.0, "optB88-vdW": 0.0, "RPBE": 0.0}, {"member": "MoCl4", "note": "On a nitride the model has only some of the states through which a real cycle may run, and the metal has to lose its halogens and organic ligands before it joins the film. That can decide the outcome, so a lack of growth may be false.", "rev-vdW-DF2": 0.0, "r²SCAN+rVV10": 0.0, "optB88-vdW": 0.0, "RPBE": 0.0}, {"member": "MoCl5", "note": "On a nitride the model has only some of the states through which a real cycle may run, and the metal has to lose its halogens and organic ligands before it joins the film. That can decide the outcome, so a lack of growth may be false.", "rev-vdW-DF2": 0.0, "r²SCAN+rVV10": 0.0, "optB88-vdW": 0.0, "RPBE": 0.0}, {"member": "MoF5", "note": "On a nitride the model has only some of the states through which a real cycle may run, and the metal has to lose its halogens and organic ligands before it joins the film. That can decide the outcome, so a lack of growth may be false. Any metal from the precursor by itself grows at this compound face's rates, though it would soon cover the face, so such growth may be false. MoF4 leaves as fast as its vapour pressure in the model allows at 225 to 300 °C in r²SCAN+rVV10; 200 to 250 °C in optB88-vdW. That rate is an upper bound, and the pressure can be several powers of ten off, so any etching, onset or end of growth there is unsure.", "rev-vdW-DF2": 0.0, "r²SCAN+rVV10": 0.0, "optB88-vdW": 0.0, "RPBE": 0.0}, {"member": "MoF6", "note": "On a nitride the model has only some of the states through which a real cycle may run, and the metal has to lose its halogens and organic ligands before it joins the film. That can decide the outcome, so a lack of growth may be false.", "rev-vdW-DF2": 0.0, "r²SCAN+rVV10": 0.0, "optB88-vdW": 0.0, "RPBE": 0.0}, {"member": "MoH2Cp2", "note": "On a nitride the model has only some of the states through which a real cycle may run, and the metal has to lose its halogens and organic ligands before it joins the film. That can decide the outcome, so a lack of growth may be false. As the precursor lands, a ligand already lets go of much of its hold on the metal, so its binding includes that, and its first barriers aren't those of the whole molecule. Whether a search finds such a form is partly chance, and can make similar precursors' binding differ by over 2 eV. The precursor's carbon has no sink in the model's main runs, so any that stays shuts the face, and limits the growth by assumption. A lack of deposition by the precursor alone, or a window's upper end, is therefore no sign that it's stable. In the other limit, if its carbon can also become graphite with no barrier, which may be too easy, the precursor alone first goes on depositing at 300 °C in rev-vdW-DF2. Only bare C atoms and chains become graphite, so any other fragments can jam the face, and delay that by over 100 K.", "rev-vdW-DF2": 0.0, "r²SCAN+rVV10": 0.0, "optB88-vdW": 0.0, "RPBE": 0.0}, {"member": "MoI4", "note": "On a nitride the model has only some of the states through which a real cycle may run, and the metal has to lose its halogens and organic ligands before it joins the film. That can decide the outcome, so a lack of growth may be false. In rev-vdW-DF2 a deposit of another composition grows at 425 to 650 °C, which doesn't count as the film. At 425 °C the solids gain 0.31 N for each Mo. Any metal from the precursor by itself grows at this compound face's rates, though it would soon cover the face, so such growth may be false. MoI3 leaves as fast as its vapour pressure in the model allows at 400 to 500 °C in rev-vdW-DF2; 425 to 550 °C in r²SCAN+rVV10; 425 to 525 °C in optB88-vdW. That rate is an upper bound, and the pressure can be several powers of ten off, so any etching, onset or end of growth there is unsure. In rev-vdW-DF2 MoI4's dose is over 10,000 times its vapour pressure at 50 to 75 °C, so it would probably just condense there. The model doesn't let it, so any growth there may be false. Near or below the simulated amounts of C*, DFT's layers rebuild the face or react, so their saturation is unsure, and a real face may go on reacting.", "rev-vdW-DF2": 0.0, "r²SCAN+rVV10": 0.0, "optB88-vdW": 0.0, "RPBE": 0.0}, {"member": "MoO2Br2", "note": "On a nitride the model has only some of the states through which a real cycle may run, and the metal has to lose its halogens and organic ligands before it joins the film. That can decide the outcome, so a lack of growth may be false. In rev-vdW-DF2 a deposit of another composition grows at 425 to 650 °C, which doesn't count as the film. At 425 °C the solids gain 1.0 N for each Mo. MoO2Br or MoOBr2 leaves as fast as its vapour pressure in the model allows at 475 °C in rev-vdW-DF2; 375 and 500 to 550 °C in r²SCAN+rVV10; 500 to 525 °C in optB88-vdW. That rate is an upper bound, and the pressure can be several powers of ten off, so any etching, onset or end of growth there is unsure. Near or below the simulated amounts of N*, DFT's layers rebuild the face or react, so their saturation is unsure, and a real face may go on reacting.", "rev-vdW-DF2": 0.0, "r²SCAN+rVV10": 0.0, "optB88-vdW": 0.0, "RPBE": 0.0}, {"member": "MoO2Cl2", "note": "On a nitride the model has only some of the states through which a real cycle may run, and the metal has to lose its halogens and organic ligands before it joins the film. That can decide the outcome, so a lack of growth may be false. In rev-vdW-DF2 a deposit of another composition grows at 425 to 650 °C, which doesn't count as the film. At 425 °C the solids gain 1.0 N for each Mo. MoO2Cl or MoOCl2 leaves as fast as its vapour pressure in the model allows at 450 °C in rev-vdW-DF2; 350 and 500 to 525 °C in r²SCAN+rVV10; 350 and 475 to 525 °C in optB88-vdW. That rate is an upper bound, and the pressure can be several powers of ten off, so any etching, onset or end of growth there is unsure. Near or below the simulated amounts of C* and N*, DFT's layers rebuild the face or react, so their saturation is unsure, and a real face may go on reacting.", "rev-vdW-DF2": 0.0, "r²SCAN+rVV10": 0.0, "optB88-vdW": 0.0, "RPBE": 0.0}, {"member": "MoOCl4", "note": "On a nitride the model has only some of the states through which a real cycle may run, and the metal has to lose its halogens and organic ligands before it joins the film. That can decide the outcome, so a lack of growth may be false.", "rev-vdW-DF2": 0.0, "r²SCAN+rVV10": 0.0, "optB88-vdW": 0.0, "RPBE": 0.0}], "agreement": {"margin": 25.0, "all methods but RPBE": {"on_each_member's_sign": {"agree": 0, "disagree": 0, "too_close_to_tell": 15}, "on_each_pair's_order": {"agree": 0, "disagree": 0, "too_close_to_tell": 105}}, "all methods": {"on_each_member's_sign": {"agree": 0, "disagree": 0, "too_close_to_tell": 15}, "on_each_pair's_order": {"agree": 0, "disagree": 0, "too_close_to_tell": 105}}, "r²SCAN+rVV10 against rev-vdW-DF2": {"on_each_member's_sign": {"agree": 0, "disagree": 0, "too_close_to_tell": 15}, "on_each_pair's_order": {"agree": 0, "disagree": 0, "too_close_to_tell": 105}, "mean_difference": 0.0, "mean_absolute_difference_as_percent_of_the_mean_size": null, "mean_absolute_difference_in_changes_between_members_as_percent_of_their_mean_size": null}, "optB88-vdW against rev-vdW-DF2": {"on_each_member's_sign": {"agree": 0, "disagree": 0, "too_close_to_tell": 15}, "on_each_pair's_order": {"agree": 0, "disagree": 0, "too_close_to_tell": 105}, "mean_difference": 0.0, "mean_absolute_difference_as_percent_of_the_mean_size": null, "mean_absolute_difference_in_changes_between_members_as_percent_of_their_mean_size": null}, "RPBE against rev-vdW-DF2": {"on_each_member's_sign": {"agree": 0, "disagree": 0, "too_close_to_tell": 15}, "on_each_pair's_order": {"agree": 0, "disagree": 0, "too_close_to_tell": 105}, "mean_difference": 0.0, "mean_absolute_difference_as_percent_of_the_mean_size": null, "mean_absolute_difference_in_changes_between_members_as_percent_of_their_mean_size": null}}}]}